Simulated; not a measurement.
{"property": "local vibrational modes of a defect", "host": "α-quartz SiO₂", "formula": "SiO2", "defect": "C on a site of Si paired with Zr on a site of Si", "symbol": "C_Si–Zr_Si", "charge": "0", "space_group_of_the_host": "P3_221", "series": ["Local modes of C on a site of Si paired with another defect, in α-quartz SiO₂", "Local modes of C_Si–Zr_Si in α-quartz SiO₂, by charge", "Local modes of C_Si–Zr_Si(0) across hosts"], "method": "Every value is calculated by DFT, and not measured, in the plane-wave PAW program VASP 6.6.1, and is in the meta-GGA r²SCAN unless it's under another method's name. The cell has 72 sites, on the lattice of r²SCAN in our DFT code, with one mean-value k-point, a cutoff of 500 eV and the PAW files C_GW_new, O_GW_new, Si and Zr_sv_GW. Each run began with a rough one in PBEsol. The form and spin that it starts from were the lowest at this charge in HSE06, in a search of many sites, shapes and spins in our DFT code, on an earlier build, in which this charge is stable for some Fermi levels. That leaves out states whose carrier spreads into the host's bands. Such a search misses a lower form in about 4% of cases. r²SCAN relaxed that start, and moved the light atom (C#1) by ±0.02 Å along three axes. The other force constants began as the perfect supercell's in r²SCAN, with guessed springs for new bonds. Those that a local mode needs were then calculated, by further moves along it, until at least 95% of it lay along calculated moves. That analysis is by our own code. To compare methods, the screened hybrid HSE06 and the GGAs PBEsol and RPBE were each set to relax the defect in that cell, and to move it there along the highest of those modes, up to three (only the highest of a degenerate set), allowing for a small change in their shape. All keep that one lattice. Each method's own would change its values. There is no dispersion term, spin–orbit coupling, temperature or zero-point expansion of the lattice.", "lab_check": "For modes of heavier atoms, r²SCAN passed a check against 45 measured lines in semiconductors, with none in an oxide. It found no mode for one. Its harmonic values of the rest were 2.0% off on average and 9% at worst, and its changes between defects in one host were 8% off, with the right sign in 269 of the 270 that were over 3%. HSE06 was about 2% off, and PBEsol and RPBE 3 to 4% too low. Over both H and heavier atoms, 45 isotope shifts were 4.6% off. Most of the measured lines were read in abstracts, reviews and tables, and no mode in a gap of the host's bands was among them.", "known_error": "In 95 defects in oxides, nitrides and other crystals with wide gaps, a cell of about twice this size changed local modes by 0.5% on average and 2.6% at most, but for one that relaxed otherwise. A 2×2×2 k-mesh changed those of about 120 defects by 0.2% on average and 3% at most. Harder PAW files at 950 eV changed 115 defects' modes by 0.5% on average and 7% at most. Moving every atom changed three defects' by at most 0.2%. A mode near a band's edge can count as local in one cell and not in another, and one can be missed if it's weakly localised, above all in a gap, or if it lies mostly on a displaced neighbour. Under 1,000 cm⁻¹ HSE06's values, which come from its forces, are now and then rough. ", "definitions": "A local mode here lies outside the perfect crystal's phonon bands (over 1% above their top, or in a gap and 2.5% clear of them), and has at least 30% of its kinetic energy on the light atoms and their neighbours. The defect's other atoms may have modes of their own, which are given apart, and only where they were calculated and lie over 2% above the bands. The point group is that of the atoms within about 3 Å of the defect, to 0.05 Å. Modes that it makes degenerate are given as one, at their mean, since the cell's shape and its k-points can split them, and can lower the point group too. Wavenumbers are harmonic unless they're called anharmonic, and are for each element's commonest isotope. Whether a mode shows in infrared absorption or Raman scattering isn't calculated. A light atom's force constants and own wavenumbers are with every other atom held, along its three principal axes, and aren't lines of a spectrum. Its quartiles are those of the wavenumbers among which its kinetic energy along that axis is shared once all atoms move. Inside the host's bands these are rough, since they rest mostly on the perfect crystal's force constants, and are no sharp lines. A small v is a vacancy.", "notes": ["In the search r²SCAN preferred a somewhat different structure, so in r²SCAN this one may be metastable.", "HSE06 has no value for a mode that may mix strongly with others in that method, or that it found unstable."], "structure_in_r²SCAN": {"shape": "One C lies 0.30 Å from a 4-fold site of Si, with 4 O at 1.36 to 1.42 Å. One Zr lies 0.32 Å from a 4-fold site of Si, with 4 O at 1.94 to 1.98 Å. Those two atoms are 3.06 Å apart.", "point_group": "C1", "atoms_Å": {"C#1": "0.000 0.000 0.000", "O#2": "-0.699 -0.635 0.977", "O#3": "0.017 -0.766 -1.157", "O#4": "1.294 0.258 0.439", "O#5": "-0.623 1.235 -0.304", "Zr#6": "-2.494 -0.298 1.746", "O#7": "-3.277 -1.844 2.616", "Si#8": "0.891 -2.067 -1.622", "Si#9": "-1.482 1.915 -1.532", "Si#10": "2.111 -0.155 1.803", "O#11": "2.007 1.034 2.909", "O#12": "-2.471 1.021 3.163"}, "largest_force_left_eV/Å": 0.009}, "electrons_in_r²SCAN": {"net_spin_μB": 0, "least_gap_within_one_spin_at_the_k_point_eV": 6.24, "energies_of_other_net_spins_above_it_unrelaxed_eV": {"2 μB": 6.51}}, "top_of_the_host's_phonon_bands_in_r²SCAN": "1226 cm⁻¹, from the force constants of a perfect cell of 144 sites. Those lack the long-range field of the longest longitudinal optical waves, which may lie higher, or in a gap. Without that field a gap among the optical bands can also close, and a mode in it then isn't listed.", "local_modes": [{"r²SCAN_wavenumber_cm⁻¹": 1027, "degeneracy": 1, "lies": "in the gap between the host's phonon bands, from 861 to 1062 cm⁻¹", "shares_of_its_kinetic_energy": {"C#1": 0.38, "O#12": 0.11, "O#3": 0.09, "O#7": 0.04, "O#2": 0.02}, "moves_for_a_longest_of_1": {"C#1": "-0.18 0.13 0.97", "O#2": "0.00 0.09 -0.18", "O#3": "0.07 -0.22 -0.35", "O#4": "-0.02 0.01 -0.13", "O#5": "0.02 -0.02 -0.06", "O#7": "0.16 0.14 -0.18", "Si#8": "0.01 0.06 0.00", "O#11": "-0.05 -0.11 -0.09", "O#12": "-0.19 -0.33 -0.25"}, "changes_of_bonds_with_those_moves": {"C#1–O#2": -0.91, "C#1–O#3": 1.3, "C#1–O#4": -0.22}, "direction_of_C#1's_move": "13° from the c axis", "isotopes_in_r²SCAN": [{"change": "¹³C in place of ¹²C at C#1", "wavenumber_cm⁻¹": 1011, "shift_cm⁻¹": -16.2}], "by_method_cm⁻¹": {"r²SCAN": 1027, "HSE06": 1061, "PBEsol": 1011, "RPBE": 987, "r²SCAN with harder PAW files at 950 eV": 1025}, "methods'_range_as_%_of_their_mean": 7.2}, {"r²SCAN_wavenumber_cm⁻¹": 1021, "degeneracy": 1, "lies": "in the gap between the host's phonon bands, from 861 to 1062 cm⁻¹", "motion": "It mainly stretches O#4–C#1.", "shares_of_its_kinetic_energy": {"C#1": 0.38, "O#11": 0.16, "O#4": 0.1, "O#12": 0.09}, "moves_for_a_longest_of_1": {"C#1": "-0.82 -0.54 -0.20", "O#2": "0.11 0.14 -0.07", "O#3": "0.04 0.11 0.13", "O#4": "0.40 0.08 0.18", "O#5": "0.02 0.10 -0.01", "O#7": "0.09 0.08 -0.10", "Si#10": "-0.02 -0.10 -0.06", "O#11": "0.17 0.44 0.30", "O#12": "-0.18 -0.30 -0.22"}, "changes_of_bonds_with_those_moves": {"C#1–O#2": -0.7, "C#1–O#3": -0.62, "C#1–O#4": 1.37, "C#1–O#5": 0.15}, "direction_of_C#1's_move": "79° from the c axis", "isotopes_in_r²SCAN": [{"change": "¹³C in place of ¹²C at C#1", "wavenumber_cm⁻¹": 1004, "shift_cm⁻¹": -16.4}], "by_method_cm⁻¹": {"r²SCAN": 1021, "HSE06": 1052, "PBEsol": 1004, "RPBE": 975, "r²SCAN with harder PAW files at 950 eV": 1015}, "methods'_range_as_%_of_their_mean": 7.6}, {"r²SCAN_wavenumber_cm⁻¹": 981, "degeneracy": 1, "lies": "in the gap between the host's phonon bands, from 861 to 1062 cm⁻¹", "shares_of_its_kinetic_energy": {"C#1": 0.32, "O#5": 0.13, "O#7": 0.12, "O#12": 0.1, "O#3": 0.07}, "moves_for_a_longest_of_1": {"C#1": "0.64 -0.71 0.30", "O#2": "-0.14 0.05 -0.05", "O#3": "-0.23 0.33 0.11", "O#4": "0.02 0.03 0.05", "O#5": "-0.29 0.35 -0.31", "O#7": "-0.29 -0.24 0.37", "Si#8": "0.06 -0.10 0.01", "Si#9": "0.02 -0.04 0.08", "Si#10": "-0.08 0.03 -0.08", "O#11": "-0.05 -0.14 -0.09", "O#12": "-0.21 -0.35 -0.24"}, "changes_of_bonds_with_those_moves": {"C#1–O#2": -0.21, "C#1–O#3": -0.43, "C#1–O#4": -0.51, "C#1–O#5": 1.46}, "direction_of_C#1's_move": "73° from the c axis", "isotopes_in_r²SCAN": [{"change": "¹³C in place of ¹²C at C#1", "no_value": "It then mixes with other modes, or no longer counts as local."}], "by_method_cm⁻¹": {"r²SCAN": 981, "PBEsol": 964, "RPBE": 933, "r²SCAN with harder PAW files at 950 eV": 977}, "methods'_range_as_%_of_their_mean": 5.0}, {"r²SCAN_wavenumber_cm⁻¹": 938, "degeneracy": 1, "lies": "in the gap between the host's phonon bands, from 861 to 1062 cm⁻¹", "shares_of_its_kinetic_energy": {"C#1": 0.24, "O#3": 0.23, "Si#8": 0.16, "O#4": 0.13, "O#5": 0.08, "Si#10": 0.04, "O#2": 0.04, "Si#9": 0.03}, "moves_for_a_longest_of_1": {"C#1": "0.17 -0.95 -0.25", "O#2": "-0.11 0.26 0.17", "O#3": "0.46 -0.57 -0.40", "O#4": "-0.42 0.28 -0.37", "O#5": "0.22 0.13 0.43", "Si#8": "-0.26 0.40 0.22", "Si#9": "-0.13 0.06 -0.19", "Si#10": "0.14 -0.06 0.22", "O#11": "0.00 -0.04 -0.04"}, "changes_of_bonds_with_those_moves": {"C#1–O#2": -0.12, "C#1–O#4": -0.35, "C#1–O#5": 0.77}, "direction_of_C#1's_move": "75° from the c axis", "isotopes_in_r²SCAN": [{"change": "¹³C in place of ¹²C at C#1", "wavenumber_cm⁻¹": 926, "shift_cm⁻¹": -12.0}]}, {"r²SCAN_wavenumber_cm⁻¹": 907, "degeneracy": 1, "lies": "in the gap between the host's phonon bands, from 861 to 1062 cm⁻¹, but so near them that the longest longitudinal optical waves, which the cell lacks, may reach it", "motion": "It's mostly a motion of other atoms, with under a tenth of its kinetic energy on C#1.", "shares_of_its_kinetic_energy": {"O#5": 0.31, "O#4": 0.23, "Si#9": 0.15, "Si#10": 0.13, "C#1": 0.06, "O#3": 0.03, "O#2": 0.03}, "moves_for_a_longest_of_1": {"C#1": "-0.43 0.17 -0.19", "O#2": "0.22 -0.20 0.08", "O#3": "0.23 0.00 0.23", "O#4": "-0.55 -0.03 -0.67", "O#5": "-0.42 0.66 -0.63", "O#7": "0.05 0.02 -0.06", "Si#8": "-0.03 -0.02 -0.06", "Si#9": "0.28 -0.27 0.36", "Si#10": "0.28 -0.09 0.40", "O#11": "0.04 -0.03 -0.05"}, "changes_of_bonds_with_those_moves": {"C#1–O#3": -0.25, "C#1–O#4": -0.3, "C#1–O#5": 0.51}, "isotopes_in_r²SCAN": [{"change": "¹³C in place of ¹²C at C#1", "wavenumber_cm⁻¹": 904, "shift_cm⁻¹": -3.0}]}], "light_atoms_in_r²SCAN": [{"atom": "C#1", "neighbours_Å": {"O#2": 1.359, "O#3": 1.388, "O#4": 1.39, "O#5": 1.416}, "principal_axes": [{"axis": "-0.58 -0.09 0.81", "force_constant_eV/Å²": 43.8, "own_wavenumber_cm⁻¹": 996, "quartiles_cm⁻¹": [980, 1030, 1140]}, {"axis": "-0.75 -0.32 -0.58", "force_constant_eV/Å²": 40.6, "own_wavenumber_cm⁻¹": 959, "quartiles_cm⁻¹": [940, 1020, 1060]}, {"axis": "-0.31 0.94 -0.11", "force_constant_eV/Å²": 36.9, "own_wavenumber_cm⁻¹": 914, "quartiles_cm⁻¹": [940, 980, 980]}]}], "bonds_by_method_Å": {"mean from C#1 to O#2, O#3 and O#4": {"r²SCAN": 1.379, "HSE06": 1.372, "PBEsol": 1.381, "RPBE": 1.392, "r²SCAN with harder PAW files at 950 eV": 1.378}}, "host_crystal": {"primitive_cell_Å": ["4.9192 0.0000 0.0000", "-2.4596 4.2602 0.0000", "0.0000 0.0000 5.4160"], "supercell_matrices": {"72 sites": [[-1, -2, -1], [1, 2, -1], [2, 0, -1]]}}, "run_times": ["r²SCAN relaxation, force constants and local modes, in VASP, in the small cell (72 atoms): 3,579 s on 16 vCPUs (AMD EPYC).", "HSE06 relaxation and displacements, in VASP, in the small cell (72 atoms): 4,488 s on 16 vCPUs (AMD EPYC).", "PBEsol relaxation and displacements, in VASP, in the small cell (72 atoms): 496 s on 16 vCPUs (Intel Xeon).", "RPBE relaxation and displacements, in VASP, in the small cell (72 atoms): 722 s on 16 vCPUs (AMD EPYC).", "r²SCAN relaxation and displacements, in VASP, in the small cell, with harder PAW files at 950 eV (72 atoms): 5,592 s on 16 vCPUs (AMD EPYC).", "r²SCAN single point at another spin, in VASP, in the small cell (72 atoms): 143 s on 16 vCPUs (Intel Xeon)."]}